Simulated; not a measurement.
{"subject": "Segregation of Ir to the Σ3 (111)[1-10] symmetric tilt boundary of Mo (bcc)", "series": ["Guests at the Σ3 (111)[1-10] symmetric tilt boundary of Mo (bcc), in which the guest changes", "Ir at the grain boundaries of Mo (bcc), in which the boundary changes", "Ir at the Σ3 (111)[1-10] symmetric tilt boundary of bcc metals, in which the host changes"], "method": "Plane-wave PAW r²SCAN, at a cutoff of 570 eV, with no spin–orbit coupling, zero-point energy or entropy. The periodic cell has 120 sites and one guest for every 0.69 nm² of the boundary, 8.9 Å from its images. Its size is fixed, and its second boundary, whose atoms are held, is 13.9 Å away. The learned potential PET-MAD proposed forms at the boundary from 24 starts. r²SCAN relaxed 6 of those forms, mostly the likeliest to be lowest. The perfect crystal, in a cell of 128 sites, was searched likewise. The starts had the guest both on sites and in holes, and an atom that it replaces goes to the perfect crystal. The boundary has more symmetry than the whole cell, so some of the forms that were relaxed may be near copies. Only the lowest of any that match is listed. A guest beside a vacancy wasn't tried, and a large one may lie lower there. Relaxations ran to 0.015 eV/Å, looser than the program's default, on 6 k-points with a Gaussian smearing of 0.25 eV. Each energy is a single point on 30 k-points, at a smearing of 0.15 eV, with a search for lower electronic states, extrapolated to no smearing. In those the program solves a few k-points and interpolates to the rest, which isn't its default, and the search's trials take a coarser mesh. The other cells' meshes are about as dense. The other methods are such single points on r²SCAN's lowest structures, scaled to their own volume of Mo: PBEsol (330 eV, lengths × 0.9932) and RPBE (330 eV, lengths × 1.008). Neighbours are an element's atoms up to 1.25 times as far as its nearest. A segregation energy is a form's energy less that of the guest's lowest form in the perfect crystal, so a negative one means that the boundary binds it. Whether the guest would dissolve or precipitate isn't tested.", "known_errors": "In our tests on 14 cases in metals, twice the area moved the lowest segregation energy by 0.04 eV on average (6% of the mean size, and at most 0.20 eV), and the change in the work of separation by 0.05 eV on average (5% of the mean size, and at most 0.39 eV). Harder searches on other potentials found a form over 0.05 eV lower, in the bulk or at the boundary, in none of 40 random cases, and on the faces in 1 of 40.", "lab_check": "This sort missed its lab check, of segregation energies in metals. Differences between guests' enthalpies in one metal were off by 0.43 eV, or 139% of their measured size. The median of three of our higher-energy boundaries stood for a polycrystal. Ours is the lowest site's energy at 0 K, while a measurement is made hot, and averages over many sites.", "clean_boundary": {"method": "r²SCAN", "crystal": "bcc", "sigma": 3, "disorientation_deg": 60.0, "energy_J_m2": 2.026, "excess_volume_A": 0.26, "work_of_separation_J_m2": 4.41, "roomiest_hole_radius_A": 2.1, "roomiest_hole_radius_in_the_bulk_A": 1.76, "repeat_in_coincidence_cells": 1, "found_by": "A search of 2,861 trials on interatomic potentials, ranked by the learned PET-MAD, varied the grains' slide, the boundary's number of atoms and its repeat, at the crystal's composition. r²SCAN relaxed the lowest candidates, and this is the lowest of those that ended soundly, or the simplest that ties with it. Another form lies within 3% of its energy."}, "in_the_perfect_crystal": [{"form": "in place of Mo", "r²SCAN": {"site_without_the_guest": {"neighbours": "14 Mo at a mean 2.91 Å", "Voronoi_volume_A3": 15.6}, "guest_to_neighbours_A": {"Mo": [2.76, 2.76, 2.76, 2.76, 2.76, 2.76, 2.76, 2.76, 3.11, 3.11, 3.11, 3.11, 3.11, 3.11]}, "guest_Voronoi_volume_A3": 15.9, "largest_move_of_the_host_A": 0.04, "guest_Bader_charge_e": -1.39}}], "at_the_boundary": [{"form": "in place of Mo, 1.2 Å from the plane (the tightest site)", "r²SCAN": {"site_without_the_guest": {"neighbours": "10 Mo at a mean 2.77 Å", "Voronoi_volume_A3": 15.4}, "guest_to_neighbours_A": {"Mo": [2.48, 2.52, 2.64, 2.64, 2.65, 2.85, 2.91, 2.92, 2.93, 2.95, 2.99]}, "guest_Voronoi_volume_A3": 15.2, "largest_move_of_the_host_A": 0.12, "guest_Bader_charge_e": -1.51, "segregation_energy_eV": -1.47}}, {"form": "in place of Mo, on the plane (the roomiest site)", "r²SCAN": {"site_without_the_guest": {"neighbours": "14 Mo at a mean 3.00 Å", "Voronoi_volume_A3": 18.1}, "guest_to_neighbours_A": {"Mo": [2.76, 2.77, 2.83, 2.85, 2.85, 2.86, 2.93, 2.94, 3.11, 3.12, 3.18, 3.2, 3.25, 3.26]}, "guest_Voronoi_volume_A3": 18.0, "largest_move_of_the_host_A": 0.05, "guest_Bader_charge_e": -1.25, "segregation_energy_eV": -1.18}}, {"form": "in place of Mo, 1.9 Å from the plane", "r²SCAN": {"site_without_the_guest": {"neighbours": "13 Mo at a mean 2.93 Å", "Voronoi_volume_A3": 17.0}, "guest_to_neighbours_A": {"Mo": [2.64, 2.66, 2.67, 2.77, 2.77, 2.78, 2.8, 3.07, 3.15, 3.15, 3.17, 3.18, 3.21]}, "guest_Voronoi_volume_A3": 16.9, "largest_move_of_the_host_A": 0.07, "guest_Bader_charge_e": -1.26, "segregation_energy_eV": -0.57}}, {"form": "interstitial, on the plane", "r²SCAN": {"nearest_site_of_the_clean_cell_A": 1.92, "guest_to_neighbours_A": {"Mo": [2.36, 2.36, 2.66, 2.67, 2.67, 2.82, 2.83, 2.86, 2.87, 2.92, 2.93]}, "guest_Voronoi_volume_A3": 14.2, "largest_move_of_the_host_A": 0.45, "guest_Bader_charge_e": -1.41, "segregation_energy_eV": -0.28}}], "lowest_form": {"segregation_energy_eV": {"r²SCAN": -1.47, "PBEsol": -1.38, "RPBE": -1.35}, "agreement": "The methods agree on the sign. In r²SCAN, PBEsol and RPBE the boundary binds the guest. They span 0.12 eV, or 8% of the largest."}, "cohesion": {"method": "The cell is parted at the weakest cut that was found for the clean boundary (others may be as weak) by 13 Å of vacuum, with a dipole correction, and relaxed. The change in the work of separation is the guest's energy on the faces less that in its lowest form at the boundary (Rice and Wang's measure), so a positive one strengthens it and a negative one embrittles it. This is ideal brittle parting, with no plasticity, and it matters only as far as the guest gathers there. r²SCAN relaxed 3 of the potential's forms on the faces.", "lab_check": "This sort passed its lab check, of the sign of a guest's effect on cohesion in metals. Most of those measurements are loose, and the size of the change is unchecked.", "with_the_guest_in_its_lowest_form_on_or_just_under_either_face": {"form": "in place of Mo, in the outermost plane of a face", "r²SCAN": {"site_without_the_guest": {"neighbours": "7 Mo at a mean 2.76 Å"}, "guest_to_neighbours_A": {"Mo": [2.46, 2.66, 2.66, 2.66, 2.94, 2.94, 2.94]}, "largest_move_of_the_host_A": 0.07, "guest_Bader_charge_e": -1.12, "change_in_work_function_eV": 0.14, "segregation_energy_eV": -0.92}, "change_in_work_of_separation_eV_per_guest": {"r²SCAN": 0.55, "PBEsol": 0.54, "RPBE": 0.42}, "at_this_coverage": {"r²SCAN": {"J_m2": 0.13, "percent_of_the_clean_work": 2.9}}, "agreement": "The methods agree on the sign. In r²SCAN, PBEsol and RPBE it raises the work of separation of the boundary. They span 0.13 eV, or 24% of the largest."}, "with_the_guest_left_where_that_cut_finds_it": "the same form"}, "structure": {"about": "The lowest form at the boundary, relaxed in r²SCAN, in Å, from the guest outwards. The boundary is normal to z.", "cell": [[8.912, 0.0, 0.0], [4.456, 7.718, 0.0], [0.0, 0.0, 27.811]], "atoms": "Ir 0.00 0.00 0.00; Mo 0.07 -0.17 2.47; Mo -0.01 0.03 -2.52; Mo -0.01 -2.59 -0.50; Mo -2.24 1.32 -0.47; Mo 2.24 1.32 -0.48; Mo 0.04 2.48 1.41; Mo 2.19 -1.24 -1.47; Mo -2.21 -1.24 -1.46; Mo -2.19 -1.37 1.40; Mo -0.01 2.56 -1.45; Mo 2.27 -1.37 1.39; Mo -2.13 1.09 3.31; Mo 2.29 1.09 3.30; Mo -0.01 -2.53 -3.30; Mo 2.21 1.32 -3.31; Mo -2.23 1.32 -3.31; Mo 0.08 -2.73 3.27; Mo 2.22 -3.83 0.15; Mo -2.23 -3.83 0.15; Mo 4.45 0.02 0.15; Mo 0.08 2.37 4.22; Mo 2.23 -1.25 -4.21; Mo -2.25 -1.25 -4.21; Mo -2.13 -1.48 4.21; Mo -2.13 3.65 2.57; Mo -0.01 2.62 -4.21; Mo 2.30 -1.48 4.20; Mo 2.30 3.66 2.57; Mo 2.22 -3.84 -2.40; Mo -2.23 -3.84 -2.40; Mo 4.45 0.04 -2.40; Mo -4.37 -0.20 2.57; Mo 0.08 -0.20 5.14; Mo -0.01 0.04 -5.16; Mo -4.46 -2.55 -0.52; Mo 4.49 2.49 1.40; Mo 4.45 2.60 -1.50; Mo -4.47 -2.54 -3.28; Mo -4.38 -2.76 3.30; Mo -2.14 1.08 6.04; Mo -0.01 -2.53 -6.04; Mo 2.31 1.08 6.04; Mo 2.22 1.33 -6.04; Mo -2.24 1.33 -6.04; Mo 4.54 2.38 4.22; Mo 0.09 -2.77 6.04; Mo 4.45 2.61 -4.21; Mo -2.15 3.67 5.15; Mo 2.31 3.67 5.15; Mo 2.22 -3.82 -5.12; Mo -4.38 -0.19 5.16; Mo -2.24 -3.82 -5.13; Mo 4.44 0.04 -5.12; Mo 0.09 2.37 6.95; Mo 2.22 -1.25 -6.96; Mo -2.24 -1.25 -6.96; Mo -2.14 -1.49 6.95; Mo -0.01 2.62 -6.96; Mo 2.31 -1.49 6.95; Mo -0.01 0.05 -7.86; Mo 0.09 -0.20 7.86; Mo -4.47 -2.53 -6.04; Mo -4.37 -2.77 6.04; Mo 4.54 2.37 6.95; Mo 4.44 2.61 -6.96; Mo -2.14 3.66 7.87; Mo 2.31 3.66 7.86; Mo -4.37 -0.20 7.87; Mo 2.21 -3.81 -7.86; Mo -2.24 -3.81 -7.86; Mo 4.44 0.05 -7.86; Mo -2.14 1.08 8.78; Mo -0.01 -2.53 -8.75; Mo 2.22 1.33 -8.76; Mo -2.24 1.33 -8.76; Mo 2.32 1.08 8.77; Mo 0.09 -2.78 8.77; Mo 0.09 2.36 9.69; Mo 2.21 -1.24 -9.68; Mo -2.25 -1.24 -9.68; Mo -0.02 2.62 -9.68; Mo -2.14 -1.50 9.69; Mo 2.32 -1.50 9.69; Mo -4.47 -2.53 -8.75; Mo -4.37 -2.78 8.78; Mo 0.09 -0.21 10.60; Mo -0.01 0.04 -10.63; Mo 4.55 2.36 9.69; Mo 4.44 2.62 -9.68; Mo -2.14 3.65 10.60; Mo 2.32 3.65 10.60; Mo -4.36 -0.21 10.60; Mo 2.21 -3.82 -10.63; Mo -2.24 -3.82 -10.63; Mo 4.44 0.04 -10.63; Mo -0.02 -2.52 -11.33; Mo 2.21 1.34 -11.33; Mo -2.24 1.34 -11.33; Mo -2.14 1.08 11.49; Mo 2.32 1.08 11.49; Mo 0.09 -2.78 11.49; Mo -4.47 -2.52 -11.33; Mo -4.37 -2.78 11.49; Mo 0.09 2.36 12.42; Mo -2.13 -1.50 12.42; Mo 2.32 -1.50 12.42; Mo 0.04 2.49 -12.54; Mo -2.19 -1.37 -12.54; Mo 2.27 -1.37 -12.54; Mo 0.09 -0.21 13.36; Mo 4.55 2.36 12.42; Mo 4.50 2.49 -12.54; Mo -2.13 1.07 -13.75; Mo 2.32 1.07 -13.75; Mo -2.14 3.65 13.36; Mo 0.09 -2.79 -13.75; Mo 2.32 3.65 13.36; Mo -4.37 -0.21 13.36; Mo -4.36 -2.79 -13.75"}, "run_times": ["relaxations with the learned potential PET-MAD, which propose the guest's sites, 3 runs (120 to 128 atoms): 80 to 108 s each on 16 vCPUs (AMD EPYC).", "r²SCAN relaxation, 6 runs (120 to 129 atoms): 215 to 886 s each on 8 vCPUs (AMD EPYC, AMD EPYC 9755, Intel Xeon).", "r²SCAN single point, with a search for lower electronic states, in the DFT code, 8 runs (120 to 128 atoms): 343 to 1,357 s each on 16 vCPUs (AMD EPYC, Intel Xeon).", "PBEsol stresses of the perfect crystal, for its lattice, in the DFT code (1 atoms): 5 s on 16 vCPUs (AMD EPYC).", "PBEsol single point, with a search for lower electronic states, in the DFT code, 3 runs (120 to 128 atoms): 254 to 419 s each on 16 vCPUs (AMD EPYC, Intel Xeon).", "PBEsol single point, with a search for lower electronic states, in the DFT code, 3 runs (120 to 128 atoms): 23 to 33 s each on one H100.", "RPBE stresses of the perfect crystal, for its lattice, in the DFT code (1 atoms): 4 s on 16 vCPUs (AMD EPYC).", "RPBE single point, with a search for lower electronic states, in the DFT code, 3 runs (120 to 128 atoms): 314 to 354 s each on 16 vCPUs (Intel Xeon).", "RPBE single point, with a search for lower electronic states, in the DFT code, 3 runs (120 to 128 atoms): 15 to 32 s each on one H100.", "r²SCAN relaxation, in which at least one calculation stopped for want of memory, 6 runs: 545 to 1,103 s each on 8 vCPUs (AMD EPYC, AMD EPYC 9755, Intel Xeon).", "r²SCAN relaxation, 9 runs (120 to 121 atoms): 230 to 1,091 s each on 16 vCPUs (AMD EPYC, Intel Xeon).", "r²SCAN single point, with a search for lower electronic states, in the DFT code, 3 runs (120 atoms): 55 to 87 s each on one H100.", "r²SCAN relaxation (120 atoms): 13 s on one H200.", "r²SCAN relaxation (120 atoms): 20 s on one H100.", "r²SCAN single point, with a search for lower electronic states, in the DFT code (120 atoms): 84 s on one H200."]}